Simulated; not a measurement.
{"formula": "Ba3MgIrO6", "space_group": "R-3c", "property": "a calculation that gave no result", "of": {"calculation": "magnetocrystalline anisotropy", "settings": {"functional": "r2SCAN", "self-consistent": false}}, "method": {"name": "magnetocrystalline anisotropy, for the crystal as relaxed in r²SCAN", "program": "dft"}, "notes": ["The remaining notes are on the crystal's structure and ground state.", "The ground state's two gaps alone don't show whether spin–orbit coupling has inverted the bands.", "The magnetic orders were compared without spin–orbit coupling, which is strong on Ir, and can change which is lowest.", "r²SCAN can choose the wrong magnetic order, or give one to a crystal that really has none."], "caution": "The crystal's structure or ground state is in some doubt; see the notes after the results.", "structure": {"cell": {"a": 10.167, "c": 11.336}, "sites": [["Ba", "18e", 0.3632, 0, 0.25], ["Mg", "6a", 0, 0, 0.25], ["Ir", "6b", 0, 0, 0], ["O", "36f", 0.0172, 0.1615, 0.3845]], "relaxed_in": "r²SCAN", "starting_structure": "a guess, made by putting other elements into another crystal's structure, and relaxing or resizing it with learned potentials"}, "ground_state": {"method": "r²SCAN", "program": "dft", "energy_above_hull_meV_per_atom": 0, "magnetic_order": "ferromagnetic"}, "notes_on_the_results": {"notes": ["The anisotropy is not settled, since second variation couldn't be solved, and self-consistent runs alone aren't made for an order of so low a symmetry. The finest k-mesh has 54 points, with a smearing of 0.05 eV.", "The remaining notes are on the crystal's structure and ground state.", "A distortion to a lower symmetry strains the crystal by up to 0.9% and shifts atoms by up to 0.05 Å, which is averaged out in the structure that is given.", "Without a U, the gap in r²SCAN of a compound with moments on an open d shell can be several times too narrow."]}, "run_times": {"this_calculation": ["r²SCAN single point with force-theorem magnetic anisotropy, stopped by an error (22 atoms, 54 k-points, spin-polarised): 55 s on 16 vCPUs (AMD EPYC).", "r²SCAN single point (22 atoms, 54 k-points, spin-polarised): 29 s on 16 vCPUs (AMD EPYC).", "pymatgen, Ewald sums of magnetic dipoles: 1 s on 4 vCPUs (Intel Xeon).", "Together these used 22 vCPU-minutes."]}}